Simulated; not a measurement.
{"series": "Diffusion of Pt along interfaces of Cu (fcc)", "what_changes": "the liner or cap", "about": "These values are gathered from the members' own records, and the series may have further members that aren't given here. A pair of members is compared in the methods that have both. The methods disagree on it if two put it in opposite orders, each by more than any stated margin, and it's otherwise too close to tell if one is within that margin. Signs are counted likewise. A percentage is null where the mean size is within the margin. Agreement between methods doesn't show that they're right.", "quantities": [{"quantity": "activation energy in the easiest direction, in eV", "methods_and_checks": ["r²SCAN forms and saddles in the DFT code, from a learned potential's search, with the other methods as single points on those structures, scaled to their own lattices. They're at 0 K, with one defect in a small periodic cell. Each activation energy counts from the lowest state in its own cell, so an interface that binds the mover can have a higher one than the crystal and still carry more. H, B, C, N and O were made to travel only as interstitials. Guests weren't tried inside the liner or cap. This sort missed its lab check, of activation energies along wires' interfaces. Differences between liners or caps were off by 0.39 eV, or 128% of their measured size. Real liners and caps are often amorphous, and ours are crystals."], "members": [{"member": "coincidence interface of Cu(111) with N-terminated TiN(111)", "r²SCAN": 1.74, "PBEsol": 2.07, "RPBE": 1.33}, {"member": "coincidence interface of Cu(111) with N-terminated WC-type TaN(0001)", "r²SCAN": 1.99, "PBEsol": 2.1, "RPBE": 1.45}, {"member": "coincidence interface of Cu(111) with Ru(0001)", "note": "This cell has three times the area of our usual one for this interface, in which a defect can join its own image, so other movers' values in that one aren't strictly comparable.", "r²SCAN": 1.73, "PBEsol": 1.79, "RPBE": 1.6}, {"member": "coincidence interface of Cu(111) with Si-terminated 3C-SiC(111)", "r²SCAN": 2.14, "PBEsol": 2.24, "RPBE": 1.91}, {"member": "coincidence interface of Cu(111) with Ta-terminated WC-type TaN(0001)", "note": "For Pt in place of Cu, with one Cu vacancy, at the interface: at its highest point in either direction the two sides have sheared by 0.6 Å, which one defect couldn't do to a wide interface, so that barrier may depend on the cell's width. For Pt in place of Cu, with one Cu vacancy, at the interface: its highest hop along [-101] moves 6 atoms at once, by 8.6 Å in all, in a cell only 8.8 Å wide, so its barrier may depend on that width.", "r²SCAN": 1.4, "PBEsol": 1.52, "RPBE": 1.25}, {"member": "coincidence interface of Cu(111) with Ti-terminated TiN(111)", "r²SCAN": 1.54, "PBEsol": 1.67, "RPBE": 1.39}, {"member": "coincidence interface of Cu(111) with bcc Ta(110)", "note": "For Pt in place of Cu, with one Cu vacancy, at the interface: in this narrow cell it can travel through its periodic image, by a closed row of displaced atoms or by leaving a part of itself behind, which is no lone defect's route. Such forms, and the hops whose proposed paths do so, were set aside. For Pt in place of Cu, with one Cu vacancy, at the interface: at its highest point in either direction the two sides have sheared by 0.5 Å, which one defect couldn't do to a wide interface, so that barrier may depend on the cell's width.", "r²SCAN": 1.8, "PBEsol": 1.91, "RPBE": 1.59}, {"member": "coincidence interface of Cu(111) with β-Si3N4(0001)", "r²SCAN": 2.05, "PBEsol": 2.13, "RPBE": 1.84}], "agreement": {"margin": 0.05, "all methods": {"on_each_member's_sign": {"agree": 8, "disagree": 0}, "on_each_pair's_order": {"agree": 20, "disagree": 5, "too_close_to_tell": 3}}, "PBEsol against r²SCAN": {"on_each_member's_sign": {"agree": 8, "disagree": 0}, "on_each_pair's_order": {"agree": 24, "disagree": 1, "too_close_to_tell": 3}, "mean_difference": 0.13, "mean_absolute_difference_as_percent_of_the_mean_size": 7.2, "mean_absolute_difference_in_changes_between_members_as_percent_of_their_mean_size": 25.7}, "RPBE against r²SCAN": {"on_each_member's_sign": {"agree": 8, "disagree": 0}, "on_each_pair's_order": {"agree": 23, "disagree": 3, "too_close_to_tell": 2}, "mean_difference": -0.254, "mean_absolute_difference_as_percent_of_the_mean_size": 14.1, "mean_absolute_difference_in_changes_between_members_as_percent_of_their_mean_size": 51.5}}}, {"quantity": "segregation energy of the lowest state, in eV (negative where it's bound)", "methods_and_checks": ["r²SCAN forms and saddles in the DFT code, from a learned potential's search, with the other methods as single points on those structures, scaled to their own lattices. They're at 0 K, with one defect in a small periodic cell. Each activation energy counts from the lowest state in its own cell, so an interface that binds the mover can have a higher one than the crystal and still carry more. H, B, C, N and O were made to travel only as interstitials. Guests weren't tried inside the liner or cap. This sort missed its lab check, of activation energies along wires' interfaces. Differences between liners or caps were off by 0.39 eV, or 128% of their measured size. Real liners and caps are often amorphous, and ours are crystals."], "members": [{"member": "coincidence interface of Cu(111) with N-terminated TiN(111)", "r²SCAN": 0.01, "PBEsol": -0.01, "RPBE": -0.03}, {"member": "coincidence interface of Cu(111) with N-terminated WC-type TaN(0001)", "r²SCAN": -0.01, "PBEsol": -0.02, "RPBE": -0.03}, {"member": "coincidence interface of Cu(111) with Ru(0001)", "note": "This cell has three times the area of our usual one for this interface, in which a defect can join its own image, so other movers' values in that one aren't strictly comparable.", "r²SCAN": 0.03, "PBEsol": 0.03, "RPBE": -0.01}, {"member": "coincidence interface of Cu(111) with Si-terminated 3C-SiC(111)", "r²SCAN": -0.5, "PBEsol": -0.43, "RPBE": -0.49}, {"member": "coincidence interface of Cu(111) with Ta-terminated WC-type TaN(0001)", "note": "For Pt in place of Cu, with one Cu vacancy, at the interface: at its highest point in either direction the two sides have sheared by 0.6 Å, which one defect couldn't do to a wide interface, so that barrier may depend on the cell's width. For Pt in place of Cu, with one Cu vacancy, at the interface: its highest hop along [-101] moves 6 atoms at once, by 8.6 Å in all, in a cell only 8.8 Å wide, so its barrier may depend on that width.", "r²SCAN": -0.39, "PBEsol": -0.43, "RPBE": -0.44}, {"member": "coincidence interface of Cu(111) with Ti-terminated TiN(111)", "r²SCAN": -0.48, "PBEsol": -0.48, "RPBE": -0.47}, {"member": "coincidence interface of Cu(111) with bcc Ta(110)", "note": "For Pt in place of Cu, with one Cu vacancy, at the interface: in this narrow cell it can travel through its periodic image, by a closed row of displaced atoms or by leaving a part of itself behind, which is no lone defect's route. Such forms, and the hops whose proposed paths do so, were set aside. For Pt in place of Cu, with one Cu vacancy, at the interface: at its highest point in either direction the two sides have sheared by 0.5 Å, which one defect couldn't do to a wide interface, so that barrier may depend on the cell's width.", "r²SCAN": -0.73, "PBEsol": -0.73, "RPBE": -0.7}, {"member": "coincidence interface of Cu(111) with β-Si3N4(0001)", "r²SCAN": -0.17, "PBEsol": -0.15, "RPBE": -0.15}], "agreement": {"margin": 0.05, "all methods": {"on_each_member's_sign": {"agree": 5, "disagree": 0, "too_close_to_tell": 3}, "on_each_pair's_order": {"agree": 22, "disagree": 0, "too_close_to_tell": 6}}, "PBEsol against r²SCAN": {"on_each_member's_sign": {"agree": 5, "disagree": 0, "too_close_to_tell": 3}, "on_each_pair's_order": {"agree": 22, "disagree": 0, "too_close_to_tell": 6}, "mean_difference": 0.0025, "mean_absolute_difference_as_percent_of_the_mean_size": 6.9, "mean_absolute_difference_in_changes_between_members_as_percent_of_their_mean_size": 10.5}, "RPBE against r²SCAN": {"on_each_member's_sign": {"agree": 5, "disagree": 0, "too_close_to_tell": 3}, "on_each_pair's_order": {"agree": 22, "disagree": 0, "too_close_to_tell": 6}, "mean_difference": -0.01, "mean_absolute_difference_as_percent_of_the_mean_size": 9.5, "mean_absolute_difference_in_changes_between_members_as_percent_of_their_mean_size": 10.9}}}, {"quantity": "activation energy in the easiest direction less the perfect crystal's, in eV", "methods_and_checks": ["r²SCAN forms and saddles in the DFT code, from a learned potential's search, with the other methods as single points on those structures, scaled to their own lattices. They're at 0 K, with one defect in a small periodic cell. Each activation energy counts from the lowest state in its own cell, so an interface that binds the mover can have a higher one than the crystal and still carry more. H, B, C, N and O were made to travel only as interstitials. Guests weren't tried inside the liner or cap. This sort missed its lab check, of activation energies along wires' interfaces. Differences between liners or caps were off by 0.39 eV, or 128% of their measured size. Real liners and caps are often amorphous, and ours are crystals."], "members": [{"member": "coincidence interface of Cu(111) with N-terminated TiN(111)", "r²SCAN": -0.57, "PBEsol": -0.35, "RPBE": -0.72}, {"member": "coincidence interface of Cu(111) with N-terminated WC-type TaN(0001)", "r²SCAN": -0.32, "PBEsol": -0.32, "RPBE": -0.6}, {"member": "coincidence interface of Cu(111) with Ru(0001)", "note": "This cell has three times the area of our usual one for this interface, in which a defect can join its own image, so other movers' values in that one aren't strictly comparable.", "r²SCAN": -0.58, "PBEsol": -0.63, "RPBE": -0.45}, {"member": "coincidence interface of Cu(111) with Si-terminated 3C-SiC(111)", "r²SCAN": -0.17, "PBEsol": -0.18, "RPBE": -0.14}, {"member": "coincidence interface of Cu(111) with Ta-terminated WC-type TaN(0001)", "note": "For Pt in place of Cu, with one Cu vacancy, at the interface: at its highest point in either direction the two sides have sheared by 0.6 Å, which one defect couldn't do to a wide interface, so that barrier may depend on the cell's width. For Pt in place of Cu, with one Cu vacancy, at the interface: its highest hop along [-101] moves 6 atoms at once, by 8.6 Å in all, in a cell only 8.8 Å wide, so its barrier may depend on that width.", "r²SCAN": -0.91, "PBEsol": -0.91, "RPBE": -0.8}, {"member": "coincidence interface of Cu(111) with Ti-terminated TiN(111)", "r²SCAN": -0.77, "PBEsol": -0.76, "RPBE": -0.67}, {"member": "coincidence interface of Cu(111) with bcc Ta(110)", "note": "For Pt in place of Cu, with one Cu vacancy, at the interface: in this narrow cell it can travel through its periodic image, by a closed row of displaced atoms or by leaving a part of itself behind, which is no lone defect's route. Such forms, and the hops whose proposed paths do so, were set aside. For Pt in place of Cu, with one Cu vacancy, at the interface: at its highest point in either direction the two sides have sheared by 0.5 Å, which one defect couldn't do to a wide interface, so that barrier may depend on the cell's width.", "r²SCAN": -0.51, "PBEsol": -0.52, "RPBE": -0.46}, {"member": "coincidence interface of Cu(111) with β-Si3N4(0001)", "r²SCAN": -0.26, "PBEsol": -0.3, "RPBE": -0.21}], "agreement": {"margin": 0.05, "all methods": {"on_each_member's_sign": {"agree": 8, "disagree": 0}, "on_each_pair's_order": {"agree": 19, "disagree": 4, "too_close_to_tell": 5}}, "PBEsol against r²SCAN": {"on_each_member's_sign": {"agree": 8, "disagree": 0}, "on_each_pair's_order": {"agree": 23, "disagree": 1, "too_close_to_tell": 4}, "mean_difference": 0.015, "mean_absolute_difference_as_percent_of_the_mean_size": 8.3, "mean_absolute_difference_in_changes_between_members_as_percent_of_their_mean_size": 25.4}, "RPBE against r²SCAN": {"on_each_member's_sign": {"agree": 8, "disagree": 0}, "on_each_pair's_order": {"agree": 23, "disagree": 2, "too_close_to_tell": 3}, "mean_difference": 0.005, "mean_absolute_difference_as_percent_of_the_mean_size": 22.0, "mean_absolute_difference_in_changes_between_members_as_percent_of_their_mean_size": 51.1}}}, {"quantity": "activation energy of that mover's dilute flux in the easiest direction less the perfect crystal's, in eV (with the segregation energy counted)", "methods_and_checks": ["r²SCAN forms and saddles in the DFT code, from a learned potential's search, with the other methods as single points on those structures, scaled to their own lattices. They're at 0 K, with one defect in a small periodic cell. Each activation energy counts from the lowest state in its own cell, so an interface that binds the mover can have a higher one than the crystal and still carry more. H, B, C, N and O were made to travel only as interstitials. Guests weren't tried inside the liner or cap. This sort missed its lab check, of activation energies along wires' interfaces. Differences between liners or caps were off by 0.39 eV, or 128% of their measured size. Real liners and caps are often amorphous, and ours are crystals."], "members": [{"member": "coincidence interface of Cu(111) with N-terminated TiN(111)", "r²SCAN": -0.55, "PBEsol": -0.36, "RPBE": -0.75}, {"member": "coincidence interface of Cu(111) with N-terminated WC-type TaN(0001)", "r²SCAN": -0.33, "PBEsol": -0.34, "RPBE": -0.63}, {"member": "coincidence interface of Cu(111) with Ru(0001)", "note": "This cell has three times the area of our usual one for this interface, in which a defect can join its own image, so other movers' values in that one aren't strictly comparable.", "r²SCAN": -0.56, "PBEsol": -0.61, "RPBE": -0.46}, {"member": "coincidence interface of Cu(111) with Si-terminated 3C-SiC(111)", "r²SCAN": -0.67, "PBEsol": -0.61, "RPBE": -0.62}, {"member": "coincidence interface of Cu(111) with Ta-terminated WC-type TaN(0001)", "note": "For Pt in place of Cu, with one Cu vacancy, at the interface: at its highest point in either direction the two sides have sheared by 0.6 Å, which one defect couldn't do to a wide interface, so that barrier may depend on the cell's width. For Pt in place of Cu, with one Cu vacancy, at the interface: its highest hop along [-101] moves 6 atoms at once, by 8.6 Å in all, in a cell only 8.8 Å wide, so its barrier may depend on that width.", "r²SCAN": -1.3, "PBEsol": -1.34, "RPBE": -1.25}, {"member": "coincidence interface of Cu(111) with Ti-terminated TiN(111)", "r²SCAN": -1.25, "PBEsol": -1.24, "RPBE": -1.14}, {"member": "coincidence interface of Cu(111) with bcc Ta(110)", "note": "For Pt in place of Cu, with one Cu vacancy, at the interface: in this narrow cell it can travel through its periodic image, by a closed row of displaced atoms or by leaving a part of itself behind, which is no lone defect's route. Such forms, and the hops whose proposed paths do so, were set aside. For Pt in place of Cu, with one Cu vacancy, at the interface: at its highest point in either direction the two sides have sheared by 0.5 Å, which one defect couldn't do to a wide interface, so that barrier may depend on the cell's width.", "r²SCAN": -1.24, "PBEsol": -1.25, "RPBE": -1.16}, {"member": "coincidence interface of Cu(111) with β-Si3N4(0001)", "r²SCAN": -0.43, "PBEsol": -0.45, "RPBE": -0.37}], "agreement": {"margin": 0.05, "all methods": {"on_each_member's_sign": {"agree": 8, "disagree": 0}, "on_each_pair's_order": {"agree": 18, "disagree": 5, "too_close_to_tell": 5}}, "PBEsol against r²SCAN": {"on_each_member's_sign": {"agree": 8, "disagree": 0}, "on_each_pair's_order": {"agree": 22, "disagree": 1, "too_close_to_tell": 5}, "mean_difference": 0.0163, "mean_absolute_difference_as_percent_of_the_mean_size": 6.2, "mean_absolute_difference_in_changes_between_members_as_percent_of_their_mean_size": 17.4}, "RPBE against r²SCAN": {"on_each_member's_sign": {"agree": 8, "disagree": 0}, "on_each_pair's_order": {"agree": 21, "disagree": 3, "too_close_to_tell": 4}, "mean_difference": -0.00625, "mean_absolute_difference_as_percent_of_the_mean_size": 15.0, "mean_absolute_difference_in_changes_between_members_as_percent_of_their_mean_size": 34.2}}}]}